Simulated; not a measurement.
{"formula": "SrAs2", "space_group": "P2_1/c", "property": "effective masses", "method": {"name": "r²SCAN+rVV10 without spin–orbit coupling or phonons, as the bare bands' conductivity masses, averaged over each edge's carriers at 300 K", "program": "The DFT code and BoltzTraP2 26.3.1", "known_error": "In our tests against HSE06 with spin–orbit coupling, r²SCAN's mean masses were 8% off for the electrons of 12 semiconductors and 13% off for the holes of nine, which were mostly too light."}, "notes": ["A carrier's mass is the harmonic mean over directions.", "The distance to the next band is the least at one k-point, among the states within 0.1 eV of the edge.", "Coordinates of k are in the reciprocal axes of the conventional cell."], "caution": "The crystal's structure or ground state is in some doubt; see the notes after the results.", "structure": {"cell": {"a": 6.44, "b": 12.361, "c": 7.833, "beta": 128.28}, "sites": [["Sr", "2a", 0, 0, 0], ["Sr", "4e", 0.3022, 0.1738, 0.6042], ["As", "4e", 0.1348, 0.6903, 0.8143], ["As", "4e", 0.2932, 0.625, 0.3669], ["As", "4e", 0.4383, 0.5894, 0.145]], "relaxed_in": "r²SCAN+rVV10", "starting_structure": "a guess, made by putting other elements into another crystal's structure, and relaxing or resizing it with learned potentials"}, "values": {"electron_mass_mₑ": 0.48, "electron_masses_by_direction_mₑ": {"at 6° from c": 0.24, "at 6° from the normal to the bc plane": 0.74, "along b": 1.4}, "electron_density_of_states_mass_mₑ": 0.6, "effective_density_of_conduction_states_at_300_K_per_cm3": 1.2e+19, "conduction_bottom_at": "Γ", "distance_to_the_next_conduction_band_eV": 0.14, "hole_mass_mₑ": 0.79, "hole_masses_by_direction_mₑ": {"at 19° from a": 0.53, "along b": 0.67, "at 19° from the normal to the ab plane": 2.4}, "hole_density_of_states_mass_mₑ": 1.3, "effective_density_of_valence_states_at_300_K_per_cm3": 3.7e+19, "valence_top_at": "near k = (0.44, 0, −0.1)", "distance_to_the_next_valence_band_eV": 0.22}, "ground_state": {"method": "r²SCAN+rVV10", "program": "dft", "energy_above_hull_meV_per_atom": 31, "magnetic_order": "none"}, "notes_on_the_results": {"notes": ["The remaining notes are on the crystal's structure and ground state.", "Another structure of this formula, one built by analogy with a form of SrSb₂, in space group P2_1/m, lies 5 meV per atom below the crystal.", "At its size, the gap in r²SCAN+rVV10 is typically 20 to 40% too narrow, by our tests, and can be under half the real one."]}, "run_times": {"this_property": ["r²SCAN+rVV10 single point with band energies, 7 runs (18 atoms, 48 k-points): from 8 s (bands at 1 k-point) to 63 s (bands at 320 k-points) on 16 vCPUs, summing to 3.8 min.", "BoltzTraP2, band interpolation and Boltzmann transport (18 atoms, 6 bands, 698 irreducible k-points): 17 s on 4 vCPUs (Intel Xeon).", "Together these used 62 vCPU-minutes."]}}